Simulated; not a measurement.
{"material": "I4/mmm SrO₂(001) on P4/nmm NdSF(001)", "family": "junctions of semiconductors and insulators", "design": {"substrate": "NdSF", "film": "SrO2", "fit": 1}, "method": "One abrupt interface between two stoichiometric slabs in vacuum, at 0 K, with the film strained to the substrate. Indices are on the axes of each space group's standard setting. Each crystal was relaxed beforehand in r²SCAN+rVV10 in VASP. The learned potential PET-MAD ranked its faces and endings, and with D3 chose the arrangement, and but for magnetic metals and some other magnets set the film's thinning and inner displacements and each slab's far face, which DFT holds as they are. r²SCAN+rVV10 in our DFT code (PAW, 480 eV, dipole correction) relaxed up to 6 Å on each side of the interface, and the same atoms of each slab alone, for up to three pairs of endings. The values are those of the pair with the highest work of separation less the cost of its two cuts, which is the potential's less what the bare slabs gain in DFT. Band edges are those of the unstrained bulk crystals in HSE06, plus any spin–orbit shift from r²SCAN in VASP, lined up by the atoms' potentials in each slab's middle, and followed to the interface along any field there.", "check_against_measurements": {"summary": "The valence offsets were compared with published measurements on 103 pairs, whatever face was measured, and the conduction offsets on 40, many of them derived from measured gaps. They were 0.91 and 0.93 eV off (root mean square). Half of the valence offsets were within 0.38 eV, but 19 missed by over 1 eV, and the worst by 3.9 eV. Sorted afterwards, those with a face that is said to be made neutral by a partly filled plane, or with a warning of a field, did no better than predicting no change, and those with a gap of over 6 eV were about 1.2 eV off. The work and the dipole are unchecked. About a fifth of the library was added after this comparison: most of its magnets, ordered alloys and semimetals, every crystal of over 24 atoms, and those with Pr, Nd or a noble gas.", "properties": {"valence offset": {"bar": "missed, with a mean error in a change of 0.92 eV, against a bar of 0.35 and 1.76 for predicting no change", "least_change_taken_as_resolved": "0.95 eV"}, "conduction offset": {"bar": "missed, with a mean error in a change of 0.70 eV, against a bar of 0.35 and 1.42 for predicting no change", "least_change_taken_as_resolved": "0.95 eV"}}}, "known_limit": "Our DFT code often warns that a k-mesh, which is shifted off Γ, lacks the crystal's symmetry. For 107 bulk crystals with that warning, the HSE06 gaps were within 0.1 eV of VASP's. Its effect on the slabs is untested.", "warnings": ["The 4f electrons of Nd are held in the core, as for a trivalent atom, by pslibrary's PAW files with an added f projector that was set by agreement with VASP.", "In real NdSF, 4f levels can lie inside this gap, which may then be narrower, and neither code has them.", "Nothing tests how far the two crystals would react in time, or whether this interface could be grown. Other faces, endings or oxygen contents can give very different values."], "substrate": {"formula": "NdSF", "space_group": "P4/nmm", "lattice_lengths_A": [3.932, 3.932, 6.899], "face": "(001)", "cells_in_the_ending": 1, "outer_planes_before_relaxing": "S, Nd at 0.9 Å, F₂ at 2.4 Å", "on_the_relaxed_bare_face": "each element's outermost atom lies at a depth of 0.0 Å for S, 0.9 Å for Nd and 2.5 Å for F", "hse06_gap_eV": 2.05, "r2scan_rvv10_gap_without_spin_orbit_coupling_eV": 1.61, "spin_orbit_coupling_included": true, "bare_ionisation_energy_eV": 6.93, "bare_electron_affinity_eV": 4.87}, "film": {"formula": "SrO2", "space_group": "I4/mmm", "lattice_lengths_A": [3.532, 3.532, 6.64], "face": "(001)", "cells_in_the_ending": 1, "outer_planes_before_relaxing": "O, Sr at 0.7 Å, O at 1.5 Å", "on_the_relaxed_bare_face": "each element's outermost atom lies at a depth of 0.0 Å for O and 0.8 Å for Sr", "note": "The lattice lengths are the unstrained crystal's, and the bare levels the strained film's.", "hse06_gap_eV": 4.7, "r2scan_rvv10_gap_without_spin_orbit_coupling_eV": 3.46, "spin_orbit_coupling_included": true, "bare_ionisation_energy_eV": 5.98, "bare_electron_affinity_eV": 1.27}, "fit": "5 cells of SrO₂(001) on 4 of NdSF(001), with [2-10] along [100], in 61.8 Å² and 162 atoms; the film is strained by −0.4% and −0.4% in the plane and +0.5% along its normal", "values": {"valence_offset_eV": 0.72, "conduction_offset_eV": 3.37, "work_of_separation_J_per_m2": 0.36, "shortest_distance_across_A": 2.96, "interface_dipole_eV": -0.23, "alignment": "staggered (type II), with the lower conduction edge in NdSF and the higher valence edge in SrO₂"}, "standard_errors": {}, "definitions": {"valence_offset_eV": "The film's valence edge less the substrate's.", "conduction_offset_eV": "The film's conduction edge less the substrate's.", "work_of_separation_J_per_m2": "The energy to part the interface into two relaxed slabs, with the film still strained.", "shortest_distance_across_A": "The shortest distance between an atom of the substrate and one of the film.", "interface_dipole_eV": "How far joining raises the film's levels against the substrate's, from where a common vacuum level puts them."}, "search": ["the learned potential PET-MAD, with D3's dispersion, relaxed 32 placings, and has a work of separation of 0.42 J/m² for this one", "NdSF ends, before relaxing and in one cell of its face, in S, Nd at 0.9 Å, F₂ at 2.4 Å", "SrO₂ ends, before relaxing and in one cell of its face, in O, Sr at 0.7 Å, O at 1.5 Å", "the potential has no spin, and was given La in place of Nd"], "other_endings": [], "bonding": "shortest distance across 2.96 Å (O–S, the film's atom first); contacts within 1.17 times their covalent radii and 0.7 Å of both atoms' shortest: Sr–Nd 1.6 per nm² at 4.49 Å", "structure": {"cell_A": [[7.864, 0.0, 0.0], [0.0, 7.864, 0.0], [0.0, 0.0, 53.76]], "symbols": "S Nd F F Nd S S Nd F F Nd S S Nd F F Nd S S Nd F F Nd S S Nd F F Nd S S Nd F F Nd S S Nd F F Nd S S Nd F F Nd S S Nd F F Nd S S Nd F F Nd S S Nd F F Nd S S Nd F F Nd S O Sr O O Sr O O Sr O O Sr O O Sr O O Sr O O Sr O O Sr O O Sr O O Sr O O Sr O O Sr O O Sr O O Sr O O Sr O O Sr O O Sr O O Sr O O Sr O O Sr O O Sr O O Sr O O Sr O O Sr O O Sr O O Sr O O Sr O O Sr O O Sr O O Sr O", "substrate_atoms": 72, "positions_from_the_learned_potential_A": [[1.97, 7.86, 6.86], [0.01, 1.96, 7.81], [0.01, 7.86, 9.47], [1.97, 1.96, 9.47], [1.97, 7.86, 11.11], [0.0, 1.97, 12.01], [1.97, 0.0, 14.06], [0.0, 1.97, 14.91], [0.0, 0.0, 16.49], [1.97, 1.97, 16.49], [1.97, 0.0, 18.06], [0.0, 1.97, 18.91], [1.97, 0.0, 20.96], [0.01, 1.96, 21.85], [0.0, 7.85, 23.5], [1.98, 1.97, 23.5], [1.97, 7.86, 25.13], [0.03, 1.93, 26.07], [1.97, 3.93, 6.86], [0.01, 5.89, 7.81], [0.01, 3.93, 9.47], [1.97, 5.89, 9.47], [1.97, 3.93, 11.11], [0.0, 5.9, 12.01], [1.97, 3.93, 14.06], [0.0, 5.9, 14.91], [0.0, 3.93, 16.49], [1.97, 5.9, 16.49], [1.97, 3.93, 18.06], [0.0, 5.9, 18.91], [1.97, 3.93, 20.96], [0.0, 5.89, 21.85], [0.01, 3.91, 23.51], [1.96, 5.89, 23.5], [1.97, 3.93, 25.2], [7.83, 5.86, 26.08], [5.9, 7.86, 6.86], [3.94, 1.96, 7.81], [3.94, 7.86, 9.47], [5.9, 1.96, 9.47], [5.9, 7.86, 11.11], [3.93, 1.97, 12.01], [5.9, 0.0, 14.06], [3.93, 1.97, 14.91], [3.93, 0.0, 16.49], [5.9, 1.97, 16.49], [5.9, 0.0, 18.06], [3.93, 1.97, 18.91], [5.9, 0.0, 20.96], [3.93, 1.97, 21.85], [3.94, 0.01, 23.5], [5.91, 1.97, 23.5], [5.9, 7.86, 25.11], [3.97, 2.0, 26.07], [5.9, 3.93, 6.86], [3.94, 5.89, 7.81], [3.94, 3.93, 9.47], [5.9, 5.89, 9.47], [5.9, 3.93, 11.11], [3.93, 5.9, 12.01], [5.9, 3.93, 14.06], [3.93, 5.9, 14.91], [3.93, 3.93, 16.49], [5.9, 5.9, 16.49], [5.9, 3.93, 18.06], [3.93, 5.9, 18.91], [5.9, 3.93, 20.96], [3.93, 5.9, 21.85], [3.93, 3.94, 23.51], [5.89, 5.9, 23.5], [5.9, 3.93, 25.13], [3.9, 5.94, 26.07], [7.47, 4.72, 46.9], [0.39, 7.08, 46.1], [7.47, 4.72, 45.39], [0.39, 7.09, 43.54], [1.18, 1.59, 42.79], [0.4, 7.09, 42.05], [1.18, 1.58, 40.21], [0.4, 7.09, 39.46], [1.18, 1.58, 38.71], [0.4, 7.09, 36.88], [1.18, 1.58, 36.13], [0.4, 7.09, 35.38], [1.18, 1.58, 33.54], [0.4, 7.09, 32.78], [1.17, 1.61, 32.05], [0.43, 7.13, 30.23], [1.15, 1.59, 29.41], [0.38, 7.1, 28.72], [1.18, 1.58, 46.9], [1.96, 3.94, 46.1], [1.18, 1.58, 45.39], [1.96, 3.95, 43.54], [2.75, 6.3, 42.79], [1.97, 3.94, 42.05], [2.75, 6.3, 40.21], [1.97, 3.94, 39.46], [2.75, 6.3, 38.71], [1.97, 3.94, 36.88], [2.75, 6.3, 36.13], [1.97, 3.94, 35.38], [2.75, 6.3, 33.54], [1.96, 3.95, 32.79], [2.75, 6.29, 32.05], [1.97, 3.94, 30.09], [2.78, 6.29, 29.42], [1.96, 3.94, 28.58], [4.32, 3.15, 46.9], [5.11, 5.51, 46.1], [4.32, 3.15, 45.39], [5.11, 5.52, 43.54], [5.9, 0.01, 42.79], [5.11, 5.52, 42.05], [5.9, 0.01, 40.21], [5.11, 5.52, 39.46], [5.9, 0.01, 38.71], [5.11, 5.52, 36.88], [5.9, 0.01, 36.13], [5.11, 5.52, 35.38], [5.9, 0.01, 33.54], [5.11, 5.51, 32.78], [5.89, 0.02, 32.06], [5.16, 5.48, 30.23], [5.9, 0.01, 29.58], [5.12, 5.52, 28.73], [5.9, 0.0, 46.9], [6.68, 2.36, 46.1], [5.9, 0.01, 45.39], [6.68, 2.37, 43.54], [7.47, 4.73, 42.79], [6.69, 2.37, 42.05], [7.47, 4.73, 40.21], [6.69, 2.37, 39.46], [7.47, 4.73, 38.71], [6.69, 2.37, 36.88], [7.47, 4.73, 36.13], [6.69, 2.37, 35.38], [7.47, 4.73, 33.54], [6.68, 2.38, 32.78], [7.48, 4.74, 32.05], [6.64, 2.4, 30.23], [7.48, 4.75, 29.41], [6.67, 2.36, 28.72], [2.75, 6.29, 46.9], [3.54, 0.79, 46.1], [2.75, 6.3, 45.39], [3.53, 0.8, 43.54], [4.32, 3.16, 42.79], [3.54, 0.8, 42.05], [4.33, 3.16, 40.21], [3.54, 0.8, 39.46], [4.33, 3.16, 38.71], [3.54, 0.8, 36.88], [4.33, 3.16, 36.13], [3.54, 0.8, 35.38], [4.33, 3.16, 33.54], [3.53, 0.8, 32.78], [4.3, 3.16, 32.05], [3.51, 0.75, 30.23], [4.31, 3.13, 29.41], [3.54, 0.78, 28.72]], "relaxed_positions_A": [[1.97, 7.86, 6.86], [0.01, 1.96, 7.81], [0.01, 7.86, 9.47], [1.97, 1.96, 9.47], [1.97, 7.86, 11.11], [0.0, 1.97, 12.01], [1.97, 0.0, 14.06], [0.0, 1.97, 14.91], [0.0, 0.0, 16.49], [1.97, 1.97, 16.49], [1.97, 0.0, 18.06], [0.0, 1.97, 18.91], [1.97, 0.0, 20.96], [0.01, 1.97, 21.82], [0.0, 7.85, 23.38], [1.98, 1.97, 23.39], [1.97, 7.86, 24.95], [0.03, 1.93, 25.88], [1.97, 3.93, 6.86], [0.01, 5.89, 7.81], [0.01, 3.93, 9.47], [1.97, 5.89, 9.47], [1.97, 3.93, 11.11], [0.0, 5.9, 12.01], [1.97, 3.93, 14.06], [0.0, 5.9, 14.91], [0.0, 3.93, 16.49], [1.97, 5.9, 16.49], [1.97, 3.93, 18.06], [0.0, 5.9, 18.91], [1.97, 3.93, 20.96], [0.0, 5.89, 21.82], [0.0, 3.92, 23.39], [1.95, 5.89, 23.39], [1.97, 3.93, 25.02], [7.83, 5.87, 25.88], [5.9, 7.86, 6.86], [3.94, 1.96, 7.81], [3.94, 7.86, 9.47], [5.9, 1.96, 9.47], [5.9, 7.86, 11.11], [3.93, 1.97, 12.01], [5.9, 0.0, 14.06], [3.93, 1.97, 14.91], [3.93, 0.0, 16.49], [5.9, 1.97, 16.49], [5.9, 0.0, 18.06], [3.93, 1.97, 18.91], [5.9, 0.0, 20.96], [3.93, 1.97, 21.82], [3.93, 0.01, 23.38], [5.91, 1.97, 23.38], [5.9, 7.86, 24.93], [3.97, 2.0, 25.88], [5.9, 3.93, 6.86], [3.94, 5.89, 7.81], [3.94, 3.93, 9.47], [5.9, 5.89, 9.47], [5.9, 3.93, 11.11], [3.93, 5.9, 12.01], [5.9, 3.93, 14.06], [3.93, 5.9, 14.91], [3.93, 3.93, 16.49], [5.9, 5.9, 16.49], [5.9, 3.93, 18.06], [3.93, 5.9, 18.91], [5.9, 3.93, 20.96], [3.92, 5.9, 21.82], [3.93, 3.94, 23.39], [5.89, 5.9, 23.38], [5.9, 3.93, 24.95], [3.9, 5.93, 25.88], [7.46, 4.72, 46.71], [0.39, 7.08, 45.91], [7.47, 4.72, 45.2], [0.38, 7.09, 43.35], [1.17, 1.58, 42.6], [0.39, 7.09, 41.86], [1.18, 1.58, 40.02], [0.39, 7.09, 39.27], [1.18, 1.58, 38.52], [0.39, 7.09, 36.68], [1.18, 1.58, 35.93], [0.39, 7.09, 35.18], [1.18, 1.58, 33.35], [0.4, 7.09, 32.6], [1.17, 1.61, 31.86], [0.42, 7.14, 30.05], [1.15, 1.59, 29.27], [0.38, 7.1, 28.55], [1.17, 1.57, 46.71], [1.96, 3.93, 45.91], [1.17, 1.58, 45.2], [1.95, 3.95, 43.35], [2.74, 6.3, 42.6], [1.96, 3.94, 41.86], [2.75, 6.3, 40.02], [1.96, 3.94, 39.27], [2.75, 6.3, 38.52], [1.96, 3.94, 36.68], [2.75, 6.3, 35.93], [1.96, 3.94, 35.18], [2.75, 6.3, 33.35], [1.96, 3.94, 32.61], [2.76, 6.28, 31.86], [1.96, 3.94, 29.91], [2.77, 6.29, 29.28], [1.96, 3.94, 28.4], [4.32, 3.15, 46.71], [5.11, 5.51, 45.91], [4.32, 3.15, 45.2], [5.1, 5.52, 43.35], [5.89, 0.01, 42.6], [5.11, 5.51, 41.86], [5.9, 0.01, 40.02], [5.11, 5.51, 39.27], [5.9, 0.01, 38.52], [5.11, 5.51, 36.68], [5.9, 0.01, 35.93], [5.11, 5.51, 35.18], [5.9, 0.01, 33.35], [5.11, 5.5, 32.6], [5.9, 0.01, 31.87], [5.16, 5.48, 30.05], [5.9, 0.01, 29.42], [5.12, 5.52, 28.55], [5.89, 0.0, 46.71], [6.68, 2.36, 45.91], [5.89, 0.0, 45.2], [6.67, 2.37, 43.35], [7.46, 4.73, 42.6], [6.68, 2.37, 41.86], [7.47, 4.73, 40.02], [6.68, 2.37, 39.27], [7.47, 4.73, 38.52], [6.68, 2.37, 36.68], [7.47, 4.73, 35.93], [6.68, 2.37, 35.18], [7.47, 4.73, 33.35], [6.68, 2.38, 32.6], [7.49, 4.73, 31.86], [6.63, 2.4, 30.05], [7.48, 4.75, 29.27], [6.67, 2.36, 28.55], [2.74, 6.29, 46.71], [3.53, 0.79, 45.91], [2.75, 6.29, 45.2], [3.53, 0.8, 43.35], [4.32, 3.16, 42.6], [3.54, 0.8, 41.86], [4.32, 3.16, 40.02], [3.54, 0.8, 39.27], [4.32, 3.16, 38.52], [3.54, 0.8, 36.68], [4.32, 3.16, 35.93], [3.54, 0.8, 35.18], [4.32, 3.16, 33.35], [3.53, 0.79, 32.6], [4.3, 3.15, 31.86], [3.5, 0.75, 30.05], [4.31, 3.13, 29.28], [3.54, 0.79, 28.55]], "largest_force_eV_per_A": 0.045}, "run_times": ["structure search with the learned potential PET-MAD and D3 (162 atoms): 321 s on 16 vCPUs (AMD EPYC).", "r²SCAN+rVV10 potentials and edges of a bulk crystal in our DFT code, 2 runs (3 to 6 atoms): 4 to 7 s each on 16 vCPUs (AMD EPYC, Intel Xeon).", "HSE06 band edges of a bulk crystal in our DFT code (6 atoms): 16 s on 16 vCPUs (AMD EPYC).", "HSE06 band edges of a bulk crystal in our DFT code (3 atoms): 8 s on 16 vCPUs (Intel Xeon).", "r²SCAN+rVV10 relaxation of a slab in our DFT code, 3 runs (72 to 162 atoms): 49 to 446 s each on 16 vCPUs (AMD EPYC, Intel Xeon).", "r²SCAN+rVV10 single point of a slab in our DFT code, 3 runs (72 to 162 atoms): 39 to 428 s each on 16 vCPUs (AMD EPYC, Intel Xeon)."]}